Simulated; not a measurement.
{"series": "In clusters on bare α-Al₂O₃(0001)", "what_changes": "the number of atoms", "about": "These values are gathered from the members' own records, and the series may have further members that aren't given here. A pair of members is compared in the methods that have both. The methods disagree on it if two put it in opposite orders, each by more than any stated margin, and it's otherwise too close to tell if one is within that margin. Signs are counted likewise. A percentage is null where the mean size is within the margin. Agreement between methods doesn't show that they're right.", "quantities": [{"quantity": "binding of the last atom, against a lone adatom, in eV", "methods_and_checks": ["Slab DFT in our DFT code, on the lowest flat and heaped clusters that a search with learned potentials and DFT found. Each semilocal method relaxed those, and any hybrid's or VASP's values are single points. A positive binding is a gain. One that breaks or much stretches a bond of the slab counts as reacted, and is used only where no other was found, or where most clusters react. A cluster is heaped if an atom sits on top of others, or stands over 1.2 Å above one and clearly further from the slab, so an upright one counts. Any other is called flat, and can be tilted, puckered or even three-dimensional. Either may be a saddle. This method missed our own marks against measurements. In r²SCAN+rVV10, dimers' binding on metals had a median error of 47% (0.09 eV; always guessing the measured median gives 34%), too strong in 6 of 14, with the right sign in 10 of 11 changes over 0.1 eV. Lone atoms' binding, nearly all on metals, had a median error of 26% (0.53 eV; always guessing the measured median gives 15%), too strong in 21 of 26, with the right sign in 48 of 62 changes over 0.1 eV. Whether the flat cluster of six is the lower gave the observed wetting in 50 of 59 pairs, and wrongly said 'wets' in 9 and 'does not wet' in 0, while guessing that metals alone are wetted gets 50. No nitride, silica or passivated face was among these. The search can miss a form's lowest cluster, and the slab, its mesh or a sheet's cell can be too small. A search of twice the effort from another seed, on 25 random pairs whose surface mostly stays intact, ended over 0.1 eV lower for 8 of 129 structures and as much higher for 1 (by at most 1.2 eV, or 11% of that one's binding against free atoms). It found 6 forms that the first hadn't, and missed 3. With a denser mesh (and a metal one layer thicker) or a wider sheet, the binding per atom of 12 clusters of four against free atoms moved by at most 0.09 eV (2%). Heaped less flat moved by at most 0.11 eV (10% of its mean size), but for one case whose new search missed the lowest heap, by 2.0 eV."], "members": [{"member": "2 atoms", "r²SCAN+rVV10": 0.58, "PBEsol": 0.83, "rev-vdW-DF2": 0.71, "HSE06+D3(BJ)": 0.73}, {"member": "3 atoms", "note": "Its flat form's atoms differ in height by 1.6 Å, so that form isn't a level layer.", "r²SCAN+rVV10": 0.24, "PBEsol": 0.32, "rev-vdW-DF2": 0.08}, {"member": "4 atoms", "note": "Its flat form's atoms differ in height by 2.0 Å, so that form isn't a level layer.", "r²SCAN+rVV10": 0.9, "PBEsol": 1.16, "rev-vdW-DF2": 1.0}, {"member": "5 atoms", "note": "Its flat form's atoms differ in height by 1.5 Å, so that form isn't a level layer.", "r²SCAN+rVV10": 0.66, "PBEsol": 0.65, "rev-vdW-DF2": 0.64}, {"member": "6 atoms", "note": "Its flat form's atoms differ in height by 1.9 Å, so that form isn't a level layer.", "r²SCAN+rVV10": 0.6, "PBEsol": 1.01, "rev-vdW-DF2": 0.65}], "agreement": {"margin": 0.05, "all methods": {"on_each_member's_sign": {"agree": 5, "disagree": 0}, "on_each_pair's_order": {"agree": 7, "disagree": 3}}, "PBEsol against r²SCAN+rVV10": {"on_each_member's_sign": {"agree": 5, "disagree": 0}, "on_each_pair's_order": {"agree": 7, "disagree": 2, "too_close_to_tell": 1}, "mean_difference": 0.198, "mean_absolute_difference_as_percent_of_the_mean_size": 33.9, "mean_absolute_difference_in_changes_between_members_as_percent_of_their_mean_size": 72.9}, "rev-vdW-DF2 against r²SCAN+rVV10": {"on_each_member's_sign": {"agree": 5, "disagree": 0}, "on_each_pair's_order": {"agree": 7, "disagree": 1, "too_close_to_tell": 2}, "mean_difference": 0.02, "mean_absolute_difference_as_percent_of_the_mean_size": 15.4, "mean_absolute_difference_in_changes_between_members_as_percent_of_their_mean_size": 50.0}}}, {"quantity": "heaped less flat, for the whole cluster (positive if flat is lower), in eV", "methods_and_checks": ["Slab DFT in our DFT code, on the lowest flat and heaped clusters that a search with learned potentials and DFT found. Each semilocal method relaxed those, and any hybrid's or VASP's values are single points. A positive binding is a gain. One that breaks or much stretches a bond of the slab counts as reacted, and is used only where no other was found, or where most clusters react. A cluster is heaped if an atom sits on top of others, or stands over 1.2 Å above one and clearly further from the slab, so an upright one counts. Any other is called flat, and can be tilted, puckered or even three-dimensional. Either may be a saddle. This method missed our own marks against measurements. In r²SCAN+rVV10, dimers' binding on metals had a median error of 47% (0.09 eV; always guessing the measured median gives 34%), too strong in 6 of 14, with the right sign in 10 of 11 changes over 0.1 eV. Lone atoms' binding, nearly all on metals, had a median error of 26% (0.53 eV; always guessing the measured median gives 15%), too strong in 21 of 26, with the right sign in 48 of 62 changes over 0.1 eV. Whether the flat cluster of six is the lower gave the observed wetting in 50 of 59 pairs, and wrongly said 'wets' in 9 and 'does not wet' in 0, while guessing that metals alone are wetted gets 50. No nitride, silica or passivated face was among these. The search can miss a form's lowest cluster, and the slab, its mesh or a sheet's cell can be too small. A search of twice the effort from another seed, on 25 random pairs whose surface mostly stays intact, ended over 0.1 eV lower for 8 of 129 structures and as much higher for 1 (by at most 1.2 eV, or 11% of that one's binding against free atoms). It found 6 forms that the first hadn't, and missed 3. With a denser mesh (and a metal one layer thicker) or a wider sheet, the binding per atom of 12 clusters of four against free atoms moved by at most 0.09 eV (2%). Heaped less flat moved by at most 0.11 eV (10% of its mean size), but for one case whose new search missed the lowest heap, by 2.0 eV."], "members": [{"member": "3 atoms", "note": "Its flat form's atoms differ in height by 1.6 Å, so that form isn't a level layer.", "r²SCAN+rVV10": 0.97, "PBEsol": 0.8, "rev-vdW-DF2": 0.82}, {"member": "4 atoms", "note": "Its flat form's atoms differ in height by 2.0 Å, so that form isn't a level layer.", "r²SCAN+rVV10": 0.63, "PBEsol": 0.55, "rev-vdW-DF2": 0.6, "HSE06+D3(BJ)": 0.55}, {"member": "5 atoms", "note": "Its flat form's atoms differ in height by 1.5 Å, so that form isn't a level layer.", "r²SCAN+rVV10": 0.53, "PBEsol": 0.35, "rev-vdW-DF2": 0.61}, {"member": "6 atoms", "note": "Its flat form's atoms differ in height by 1.9 Å, so that form isn't a level layer.", "r²SCAN+rVV10": -0.07, "PBEsol": -0.21, "rev-vdW-DF2": 0.17, "HSE06+D3(BJ)": 0.09}], "agreement": {"margin": 0.05, "all methods": {"on_each_member's_sign": {"agree": 3, "disagree": 1}, "on_each_pair's_order": {"agree": 5, "disagree": 0, "too_close_to_tell": 1}}, "PBEsol against r²SCAN+rVV10": {"on_each_member's_sign": {"agree": 4, "disagree": 0}, "on_each_pair's_order": {"agree": 6, "disagree": 0}, "mean_difference": -0.142, "mean_absolute_difference_as_percent_of_the_mean_size": 25.9, "mean_absolute_difference_in_changes_between_members_as_percent_of_their_mean_size": 10.2}, "rev-vdW-DF2 against r²SCAN+rVV10": {"on_each_member's_sign": {"agree": 3, "disagree": 1}, "on_each_pair's_order": {"agree": 5, "disagree": 0, "too_close_to_tell": 1}, "mean_difference": 0.035, "mean_absolute_difference_as_percent_of_the_mean_size": 22.7, "mean_absolute_difference_in_changes_between_members_as_percent_of_their_mean_size": 39.8}, "HSE06+D3(BJ) against r²SCAN+rVV10": {"on_each_member's_sign": {"agree": 1, "disagree": 1}, "on_each_pair's_order": {"agree": 1, "disagree": 0}, "mean_difference": 0.04, "mean_absolute_difference_as_percent_of_the_mean_size": 34.3, "mean_absolute_difference_in_changes_between_members_as_percent_of_their_mean_size": 34.3}}}]}